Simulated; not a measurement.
{"formula": "Ta6Mo2Os", "space_group": "C2/m", "property": "Bader charges", "method": {"name": "r²SCAN, with Bader's analysis of the density", "program": "our DFT code", "known_error": "In our tests on over 100 crystals, our DFT code's and VASP's mean charges of an element differed by 0.01 e in the median, and by about 0.3 e at most, in perchlorates, where our DFT code's match a calculation with all the electrons."}, "notes": ["Sites are numbered by element in the order of the structure's list, and are given only where an element's atoms differ by 0.05 e or more.", "A Bader charge is not an oxidation state: in a salt it's usually smaller, and in an alloy it also counts how the atoms share the space.", "Our own script averages the atoms' charges, and gives any maximum of the density on a bond between two like atoms of a non-metal or metalloid to those atoms.", "Electrons between the atoms, as in an electride, count as an atom's unless the density has a maximum there.", "The values leave out spin–orbit coupling."], "values": {"mean_charges_e": {"Ta": 0.47, "Mo": -0.51, "Os": -1.84}, "charges_of_unlike_sites_e": {"Ta1": 0.46, "Ta2": 0.44, "Ta3": 0.52}, "mean_basin_volumes_Å3": {"Ta": 16.0, "Mo": 17.2, "Os": 21.6}}, "structure": {"cell": {"a": 13.381, "b": 4.538, "c": 5.416, "beta": 112.52}, "sites": [["Ta", "4i", 0.1135, 0, 0.5467], ["Ta", "4i", 0.2202, 0, 0.1215], ["Ta", "4i", 0.447, 0, 0.2135], ["Mo", "4i", 0.3349, 0, 0.6689], ["Os", "2a", 0, 0, 0]], "relaxed_in": "r²SCAN", "starting_structure": "a guess, made by putting other elements into another crystal's structure, and relaxing or resizing it with learned potentials"}, "ground_state": {"method": "r²SCAN", "program": "our DFT code", "energy_above_hull_meV_per_atom": 0, "magnetic_order": "none"}, "run_times": {"this_property": ["Our DFT code, r²SCAN single point with Bader charges (9 atoms, 576 k-points): 14 s on 16 vCPUs (AMD EPYC)."]}}